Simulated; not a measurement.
{"reaction": "Ti(NH2)3Cl + NH3 → Ti(NH2)4 + HCl", "what": "Protolysis in the gas: the NH2 of NH3 takes the place of Cl on Ti, and that leaves with its H.", "about": "One reaction of two uncharged molecules in the gas. The first is a precursor for atomic layer or chemical vapour deposition, a fragment of one or the product of its earlier exchanges, and the other a co-reactant, etchant, by-product or radical that it may meet. Such reactions run where doses overlap, and are only analogues of those on a surface. The reaction was listed by rule, so the same pair may react faster in another way, and its molecules may never have been made. Each is taken as a monomer, though some, such as BH3 and many of Al's, dimerise. Formulas show which atoms are joined, and no multiple bonds.", "method": {"program": "PySCF 2.15.1, in Gaussian basis sets with density fitting. Elements beyond Kr have scalar-relativistic core potentials, and lighter ones no relativity.", "search": "The learned potential OrbMol-v2 searched each molecule's shapes, conformers and spins. It sought the path from random guesses with the bonds half made, and by drawing the free molecules together, and followed each saddle down on both sides. Isomers of one complex are taken to interconvert freely.", "structures": "The lowest few forms of each molecule and the lowest path's saddles were relaxed in ωB97X-D3(BJ), in def2-TZVP with def2-SVP on C and H. So were that path's intermediates, and the reactants' complex and the deepest one where the potential binds them by over 34 kJ/mol, in one whole spin. That functional also gave the harmonic vibrations (by finite differences), the dipoles, the Mayer bond orders and the Hirshfeld charges, whose free atoms are spherical, spin-restricted Hartree–Fock ones.", "energies": "Single points on those structures in def2-TZVPD, with no counterpoise correction. ωB97M-V is the main method, and each molecule has the spin that is lowest in it. Open shells are unrestricted, and so is a singlet saddle, pair's complex or molecule with a partly filled d shell, where ωB97X-D3(BJ) finds that lower. Those states were tested for stability only in that functional, from which the others start. The d⁰ molecules of Cr, Ru and Os were tested too, unless a doubt says otherwise, but are taken as open shells only where all four functionals prefer that by 8 kJ/mol or more, since exact exchange favours it. Other singlet molecules are restricted and untested. r²SCAN has no exact exchange, and usually puts barriers too low. Spin–orbit coupling is left out, but for the levels of free O, OH and halogen atoms, which are from separate first-order PBE0 runs in our DFT code.", "CCSD(T)": "On restricted Hartree–Fock orbitals with a frozen core, in def2-TZVPP, plus MP2's change on going to def2-QZVPP. It isn't extrapolated to a complete basis. Transition metals' outer s and p shells, and the d shells of Ga to Br and In to I, are correlated in these valence bases with no counterpoise correction, which overbinds their saddles and complexes (by up to 26 kJ/mol, or 39%, in a few tests in MP2).", "thermal_terms": "Ideal gases at 1 bar, of rigid rotors with unscaled harmonic vibrations, each in one conformer. The entropy of modes under about 100 cm⁻¹ is damped by Grimme's formula. All the methods share these terms.", "rates": "Transition-state theory from the free reactants over each saddle, with Eckart's tunnelling. That is in series with their meeting, as hard spheres 5 Å across, and with the products' parting, by detailed balance with such a meeting (or for a single product, with its falling apart at kT/h). They're forward rates, in the limit of high pressure, with any complex in a steady state. An error of 10 kJ/mol changes one eightfold at 300 °C. The shared entropies' error can be tenfold too, and isn't in the spread."}, "known_errors": ["Against measurements on small molecules, ωB97M-V missed three of our five marks. Its reaction enthalpies are off by 7 kJ/mol on average (8%) in 27 cases with no transition metal, which passed, and by 20 (24%) in 14 with one, which missed. Its 16 rates of abstraction are off threefold on average, which passed. Its 12 other rates are off twentyfold, and their changes between like cases by 106%, which missed. The worst are its only two of transition metals: Ti(NMe2)4 with NH3 is ten million times too slow, for no known reason, and Fe(CO)4 with H2, which changes spin, 20,000 times too fast. Its 20 activation energies are off by 7 kJ/mol (42%), which missed. In that order CCSD(T), which lacks that Ti case, is off by 6%, 16%, elevenfold, eightfold and 21%. Four more cases have no calculated rate. Nearly all the rates are of silanes and germanes, and none is of Mo, W, Ru, Rh or Ir, nor of an exchange between centres, a silylation, an addition to an oxo or a transfer of O.", "In 47 random cases with a rate, most of them small, a separate search from other random starts gave one over ten times higher in 1 (2%), by 300,000 times, and over ten times lower in 2.", "DFT refines only the potential's lowest saddle for a stage, unless that fails. "], "molecules": {"Ti(NH2)3Cl": {"spin": "singlet", "reacting_bonds": ["Ti–Cl 2.24 Å, order 0.98"], "dipole_D": 3.08, "symmetry_number": 3}, "NH3": {"spin": "singlet", "reacting_bonds": ["H–N 1.01 Å, order 1.00"], "dipole_D": 1.7, "symmetry_number": 3}, "Ti(NH2)4": {"spin": "singlet", "reacting_bonds": ["Ti–N 1.89 Å, order 1.06"], "dipole_D": 0.0, "symmetry_number": 2}, "HCl": {"spin": "singlet", "reacting_bonds": ["H–Cl 1.28 Å, order 0.99"], "dipole_D": 1.26, "symmetry_number": 1}}, "reaction_enthalpy_at_298_K_kJ_mol": {"ωB97M-V": 98.9, "PW6B95-D3(BJ)": 104.6, "PBE0-D3(BJ)": 104.3, "r²SCAN-D4": 107.0, "CCSD(T)": 99.2, "range": "8.1 kJ/mol, 8% of their mean size", "signs": "agree"}, "of_which_zero_point_kJ_mol": -12.9, "reaction_entropy_at_298_K_J_mol_K": 3.7, "ωB97M-V_reaction_free_energy_at_1_bar_kJ_mol": {"100 °C": 97.5, "200 °C": 96.8, "300 °C": 95.8, "400 °C": 94.6}, "paths": [{"whole_spin": "singlet", "tries": 76, "path": "The lowest found. A lower one may exist.", "stages": [{"no_barrier": "On the potential the free products can fall together into the reactants' complex with no barrier. ωB97X-D3(BJ) single points at 19 places on that approach, from +2 to -158 kJ/mol over those molecules in their lowest spins, show none over 4 kJ/mol, though one between two of them wouldn't show, and that functional and basis tend to bind more than ωB97M-V does."}], "lowest_complexes_found": [{"what": "the reactants' complex", "enthalpy_over_the_free_reactants_at_298_K_kJ_mol": {"ωB97M-V": -39.5, "PW6B95-D3(BJ)": -36.3, "PBE0-D3(BJ)": -36.5, "r²SCAN-D4": -36.8, "range": "3.2 kJ/mol, 9% of their mean size", "signs": "agree"}, "entropy_at_298_K_J_mol_K": -137.3, "parting": ["Ti–Cl 2.30 Å, order 0.88", "H–N 1.01 Å, order 0.97"], "forming": ["Ti–N 2.35 Å, order 0.29", "H–Cl 2.97 Å, order 0.00"], "charge_on_the_first_reactants_atoms_e": -0.23}]}], "rates": {"no_saddle": "The methods enter only by the reaction's free energy, so their agreement says nothing of the rate's error.", "°C": [100, 200, 300, 400], "log10_rate_constant_cm3_per_molecule_and_s": {"ωB97M-V": [-23.0, -20.0, -18.0, -16.6], "PW6B95-D3(BJ)": [-23.8, -20.6, -18.5, -17.0], "PBE0-D3(BJ)": [-23.8, -20.6, -18.5, -17.0], "r²SCAN-D4": [-24.2, -20.9, -18.7, -17.2], "CCSD(T)": [-23.1, -20.0, -18.0, -16.6], "range": [1.2, 0.9, 0.7, 0.6]}, "ωB97M-V_log10_chance_per_collision": [-13.8, -10.8, -8.9, -7.5], "ωB97M-V_limited_at_300_°C_by": "the products' parting, so this is only a ceiling, and the need to line up can make the real rate far lower"}, "run_times": ["search over shapes, conformers and spins, with the learned potential OrbMol-v2, 4 runs (2 to 13 atoms): 10 to 45 s each on 4 vCPUs (AMD EPYC).", "ωB97X-D3(BJ) relaxations and vibrations, and single points in four functionals, in PySCF, 2 runs (11 to 13 atoms): 654 to 834 s each on 8 vCPUs (AMD EPYC, Intel Xeon).", "ωB97X-D3(BJ) relaxations and vibrations, and single points in four functionals, in PySCF, 2 runs (2 to 4 atoms): 8 to 16 s each on 4 vCPUs (AMD EPYC).", "search for a reaction's path, with the learned potential OrbMol-v2 (15 atoms): 466 s on 16 vCPUs (AMD EPYC).", "ωB97X-D3(BJ) single points along a path, in PySCF (15 atoms): 298 s on 8 vCPUs (AMD EPYC).", "ωB97X-D3(BJ) relaxation of a complex, its vibrations, and single points in four functionals, in PySCF (15 atoms): 978 s on 8 vCPUs (AMD EPYC).", "CCSD(T) in a triple-zeta basis, and MP2 in that and a quadruple-zeta one, in PySCF, 2 runs (11 to 13 atoms): 754 to 886 s each on 16 vCPUs (AMD EPYC).", "CCSD(T) in a triple-zeta basis, and MP2 in that and a quadruple-zeta one, in PySCF, 2 runs (2 to 4 atoms): 4 to 8 s each on 4 vCPUs (AMD EPYC)."]}